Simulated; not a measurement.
{"formula": "Ca5Mo2N7", "space_group": "P-1", "property": "band gap", "method": {"name": "HSE06, without phonons or spin–orbit coupling, but for the values that name the coupling", "program": "dft", "known_error": "In our tests on 150 semiconductors to which it gave 1 to 4 eV, HSE06 missed the measured gap by 0.3 eV on average, and was up to about 1 eV too narrow in ionic ones."}, "notes": ["Coordinates of k are in the reciprocal axes of the conventional cell."], "values": {"band_gap_eV": 2.2, "gap_type": "direct", "valence_top_at": "zone-boundary point k = (0.5, 0, 0.5)", "conduction_bottom_at": "zone-boundary point k = (0.5, 0, 0.5)", "least_direct_gap_eV": 2.2, "band_gap_with_spin_orbit_eV": 2.2}, "structure": {"cell": {"a": 6.145, "b": 8.923, "c": 8.942, "alpha": 63.99, "beta": 84.44, "gamma": 88.69}, "sites": [["Ca", "2i", 0.0974, 0.2081, 0.4298], ["Ca", "2i", 0.2065, 0.4211, 0.6431], ["Ca", "2i", 0.2446, 0.0168, 0.043], ["Ca", "2i", 0.3291, 0.6003, 0.1837], ["Ca", "2i", 0.4027, 0.8483, 0.7467], ["Mo", "2i", 0.0846, 0.3509, 0.0253], ["Mo", "2i", 0.3756, 0.7874, 0.4211], ["N", "2i", 0.0129, 0.5497, 0.8165], ["N", "2i", 0.0916, 0.8197, 0.9591], ["N", "2i", 0.134, 0.6756, 0.4015], ["N", "2i", 0.2619, 0.9516, 0.4759], ["N", "2i", 0.3685, 0.291, 0.0296], ["N", "2i", 0.4569, 0.1226, 0.7834], ["N", "2i", 0.457, 0.3579, 0.4117]], "relaxed_in": "r²SCAN", "starting_structure": "a guess, made by putting other elements into another crystal's structure, and relaxing or resizing it with learned potentials"}, "ground_state": {"method": "r²SCAN", "program": "dft", "energy_above_hull_meV_per_atom": 11, "band_gap_eV": 1.48, "magnetic_order": "none"}, "notes_on_the_results": {"notes": ["The valence bands are as high at the zone-boundary point k = (0.5, 0, 0), to within 0.01 eV.", "Spin–orbit coupling doesn't change the gap in r²SCAN on this structure, and so is taken not to change HSE06's."]}, "run_times": {"this_property": ["HSE06 single point with band energies (28 atoms, 45 k-points, bands at 7 k-points): 48 s on 32 vCPUs (AMD EPYC).", "r²SCAN+SOC single point with band energies (28 atoms, 36 k-points, with a search for the band edges over many further k-points): 41 s on 16 vCPUs (AMD EPYC).", "Together these used 37 vCPU-minutes.", "Of these, the runs added for a study of the band edges with spin–orbit coupling (methods run: r²SCAN+SOC) used 11 vCPU-minutes.", "A calculation may also rest on runs that weren't added for it."]}}